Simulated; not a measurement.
{"material": "R3m NiS(11-20) on I-42d CuGaTe₂(110)", "family": "metals on semiconductors and insulators", "design": {"substrate": "CuGaTe2", "film": "NiS", "fit": 1}, "method": "One abrupt interface between two stoichiometric slabs in vacuum, at 0 K, with the film strained to the substrate. Indices are on the axes of each space group's standard setting. Each crystal was relaxed beforehand in r²SCAN+rVV10 in VASP. The learned potential PET-MAD ranked its faces and endings, and with D3 chose the arrangement, and but for magnetic metals and some other magnets set the film's thinning and inner displacements and each slab's far face, which DFT holds as they are. r²SCAN+rVV10 in our DFT code (PAW, 480 eV, dipole correction) relaxed up to 6 Å on each side of the interface, and the same atoms of each slab alone, for up to three pairs of endings. The values are those of the pair with the highest work of separation less the cost of its two cuts, which is the potential's less what the bare slabs gain in DFT. Band edges are those of the unstrained bulk crystals in HSE06, plus any spin–orbit shift from r²SCAN in VASP, lined up by the atoms' potentials in each slab's middle, and followed to the interface along any field there.", "check_against_measurements": {"summary": "The barriers were compared with published measurements on 249 pairs, whatever face was measured and with a pair's two barriers related by its measured gap, and were 0.45 eV off for electrons and 0.53 for holes (root mean square), with the largest misses on wide gaps. Their differences between two substrates under one metal beat predicting none, though for electrons only narrowly without the gaps of over 5 eV, but those between two metals on one substrate didn't: they were 0.44 eV off against 0.38, though 70% of those measured at 0.2 eV or more had the right sign. The works were compared with those of 62 pairs, mostly from liquid drops on ceramics or glass and then raised by 28% (the median by which the solid metals' calculated surface energies exceed their liquids' measured surface tensions), and were 0.76 J/m² too high on average, most of all on nitrides, SiC and diamond, and their differences were worse than predicting none (1.04 against 0.54 J/m²). The dipole is unchecked. Where two metals' barriers were calculated to differ by 0.65 eV or more, the measured difference was typically a third of that, so a ranking of metals is the calculation's, and may not hold in real contacts. The 25 electron barriers that were calculated at 0.6 eV or less, with 1.5 eV or more for holes, were 0.5 eV too low on average. About a fifth of the library was added after this comparison: most of its magnets, ordered alloys and semimetals, every crystal of over 24 atoms, and those with Pr, Nd or a noble gas. Eleven electron barriers with those metals, seven of them Cr's, were then 0.77 eV off, or 0.43 without Cr on BN, which was 2.2 eV too low. Three more were stopped unfinished.", "properties": {"electron barrier": {"bar": "missed, with an error in a change of substrate of 0.63 eV, against a bar of 0.40 and 1.31 for predicting no change", "least_change_taken_as_resolved": "0.65 eV"}, "hole barrier": {"bar": "missed, with an error in a change of substrate of 0.80 eV, against a bar of 0.40 and 1.71 for predicting no change", "least_change_taken_as_resolved": "0.8 eV"}}, "failed": {"a barrier's change between two metals on one substrate": "an error of 0.44 eV, against a bar of 0.40 and 0.38 for predicting no change", "work of separation": "an error in a change of 1.04 J/m², against a bar of 0.45 and 0.54 for predicting no change"}}, "known_limit": "Against measurements of liquid metals on crystals with a gap, this method's works of separation did worse than predicting no change. They are those of ideal, clean faces, and can be many times the measured ones, above all on diamond, SiC and nitrides. Our DFT code often warns that a k-mesh, which is shifted off Γ, lacks the crystal's symmetry. For 107 bulk crystals with that warning, the HSE06 gaps were within 0.1 eV of VASP's. Its effect on the slabs is untested.", "warnings": ["Nothing tests how far the two crystals would react in time, or whether this interface could be grown. Other faces, endings or oxygen contents can give very different values."], "substrate": {"formula": "CuGaTe2", "space_group": "I-42d", "lattice_lengths_A": [6.003, 6.003, 11.971], "face": "(110)", "cells_in_the_ending": 1, "outer_planes_before_relaxing": "CuGaTe₂, CuGaTe₂ at 2.2 Å", "on_the_relaxed_bare_face": "each element's outermost atom lies at a depth of 0.0 Å for Te, 0.9 Å for Ga and 0.9 Å for Cu", "hse06_gap_eV": 1.2, "r2scan_rvv10_gap_without_spin_orbit_coupling_eV": 0.78, "spin_orbit_coupling_included": true, "bare_ionisation_energy_eV": 4.98, "bare_electron_affinity_eV": 3.78}, "film": {"formula": "NiS", "space_group": "R3m", "lattice_lengths_A": [9.471, 9.471, 3.118], "face": "(11-20)", "cells_in_the_ending": 1, "outer_planes_before_relaxing": "S, Ni at 0.3 Å, NiS at 1.6 Å, Ni at 2.8 Å", "on_the_relaxed_bare_face": "each element's outermost atom lies at a depth of 0.0 Å for S and 0.5 Å for Ni", "note": "The lattice lengths are the unstrained crystal's, and the bare levels the strained film's.", "bare_work_function_eV": 5.35}, "fit": "6 cells of NiS(11-20) on 2 of CuGaTe₂(110), with [1-105] along [1-11], in 101.6 Å² and 196 atoms; the film is strained by +2.5% and −3.0% in the plane and +0.5% along its normal", "values": {"electron_barrier_eV": 0.93, "hole_barrier_eV": 0.27, "work_of_separation_J_per_m2": 0.5, "shortest_distance_across_A": 2.32, "interface_dipole_eV": 0.64}, "standard_errors": {}, "definitions": {"electron_barrier_eV": "The substrate's conduction edge less the Fermi level.", "hole_barrier_eV": "The Fermi level less the substrate's valence edge.", "work_of_separation_J_per_m2": "The energy to part the interface into two relaxed slabs, with the film still strained.", "shortest_distance_across_A": "The shortest distance between an atom of the substrate and one of the film.", "interface_dipole_eV": "How far joining raises the film's levels against the substrate's, from where a common vacuum level puts them."}, "search": ["the learned potential PET-MAD, with D3's dispersion, relaxed 48 placings of 3 pairs of endings, and has a work of separation of 0.58 J/m² for this one", "CuGaTe₂ ends, before relaxing and in one cell of its face, in CuGaTe₂, CuGaTe₂ at 2.2 Å", "NiS ends, before relaxing and in one cell of its face, in S, Ni at 0.3 Å, NiS at 1.6 Å, Ni at 2.8 Å"], "other_endings": ["in the same DFT with NiS ending in NiS, Ni at 1.2 Å, S at 1.6 Å, which ranks 0.10 J/m² behind: electron barrier 0.82 eV, hole barrier 0.38 eV, dipole +0.73 eV and work of separation 0.17 J/m², with a bare work function of 5.33 eV for NiS and S–Cu nearest across (its joined cell's furthest atom, of Cu, moved 0.76 Å)", "in the same DFT with NiS ending in Ni, S at 0.3 Å, S at 1.9 Å, Ni at 2.2 Å, which ranks 0.26 J/m² behind: electron barrier 0.88 eV, hole barrier 0.32 eV, dipole +0.99 eV and work of separation 0.43 J/m², with a bare work function of 5.64 eV for NiS and S–Cu nearest across (its joined cell's furthest atom, of Ga, moved 1.21 Å; less sure, for a rearranged joined cell and a rearranged bare slab)"], "bonding": "shortest distance across 2.32 Å (S–Cu, the film's atom first); contacts within 1.17 times their covalent radii and 0.7 Å of both atoms' shortest: S–Cu 2.0 per nm² at 2.32 Å, S–Ga 1.0 per nm² at 2.37 Å, Ni–Ga 1.0 per nm² at 2.39 Å, Ni–Te 3.0 per nm² at 2.61–3.01 Å, Ni–Cu 1.0 per nm² at 2.89 Å", "structure": {"cell_A": [[7.338, 0.0, 0.0], [2.484, 13.85, 0.0], [0.0, 0.0, 50.4]], "symbols": "Te Cu Ga Te Te Cu Ga Te Te Cu Ga Te Te Cu Ga Te Te Cu Ga Te Te Cu Ga Te Te Cu Ga Te Te Cu Ga Te Te Cu Ga Te Te Cu Ga Te Te Cu Ga Te Te Cu Ga Te Te Cu Ga Te Te Cu Ga Te Te Cu Ga Te Te Cu Ga Te Te Cu Ga Te Te Cu Ga Te Te Cu Ga Te Te Cu Ga Te Te Cu Ga Te Te Cu Ga Te S Ni Ni S Ni S S Ni Ni S Ni S S Ni Ni S Ni S S Ni Ni S Ni S S Ni Ni S Ni S S Ni Ni S Ni S S Ni Ni S Ni S S Ni Ni S Ni S S Ni Ni S Ni S S Ni Ni S Ni S S Ni Ni S Ni S S Ni Ni S Ni S S Ni Ni S Ni S S Ni Ni S Ni S S Ni Ni S Ni S S Ni Ni S Ni S S Ni Ni S Ni S S Ni Ni S Ni S", "substrate_atoms": 88, "positions_from_the_learned_potential_A": [[7.25, 2.7, 7.26], [2.1, 3.82, 7.95], [6.86, 0.21, 7.92], [2.34, 6.11, 6.97], [3.66, 2.52, 9.42], [1.43, 6.84, 9.27], [6.1, 3.53, 9.45], [6.24, 6.15, 9.51], [2.49, 6.08, 11.5], [7.34, 0.01, 11.56], [2.46, 3.44, 11.57], [7.3, 2.58, 11.62], [6.1, 6.02, 13.64], [6.12, 3.46, 13.69], [3.67, -0.0, 13.69], [3.7, 2.64, 13.74], [7.37, 2.64, 15.76], [2.46, 3.46, 15.81], [0.0, 0.0, 15.81], [2.43, 6.02, 15.86], [3.65, 2.56, 17.89], [3.67, -0.0, 17.94], [6.12, 3.46, 17.94], [6.16, 6.1, 17.98], [2.49, 6.1, 20.01], [0.0, 0.0, 20.06], [2.46, 3.46, 20.06], [7.32, 2.56, 20.11], [6.1, 6.02, 22.13], [6.12, 3.46, 22.18], [3.67, -0.0, 22.18], [3.7, 2.64, 22.23], [7.47, 2.61, 24.13], [2.52, 3.48, 24.33], [2.54, 13.82, 24.37], [2.39, 6.04, 24.37], [3.77, 2.54, 26.33], [8.4, 6.99, 26.35], [6.18, 3.51, 26.22], [6.02, 6.12, 26.52], [2.16, 5.88, 28.33], [0.11, 0.05, 28.64], [2.85, 3.35, 28.73], [7.68, 2.56, 28.08], [4.82, 9.63, 7.26], [7.01, 10.75, 7.95], [4.43, 7.13, 7.92], [7.25, 13.03, 6.97], [8.57, 9.44, 9.42], [6.34, 13.76, 9.27], [3.67, 10.45, 9.45], [3.81, 13.07, 9.51], [7.4, 13.01, 11.5], [4.91, 6.94, 11.56], [7.37, 10.37, 11.57], [4.88, 9.5, 11.62], [3.68, 12.94, 13.64], [3.7, 10.39, 13.69], [8.58, 6.92, 13.69], [8.62, 9.56, 13.74], [4.95, 9.56, 15.76], [7.37, 10.39, 15.81], [4.91, 6.92, 15.81], [7.35, 12.94, 15.86], [8.56, 9.48, 17.89], [8.58, 6.92, 17.94], [3.7, 10.39, 17.94], [3.73, 13.02, 17.98], [7.4, 13.02, 20.01], [4.91, 6.92, 20.06], [7.37, 10.39, 20.06], [4.89, 9.48, 20.11], [3.68, 12.94, 22.13], [3.7, 10.39, 22.18], [8.58, 6.92, 22.18], [8.62, 9.56, 22.23], [4.93, 9.58, 24.27], [7.37, 10.36, 24.32], [4.87, 6.95, 24.3], [7.39, 12.92, 24.34], [8.53, 9.52, 26.44], [6.27, 13.85, 26.43], [3.67, 10.36, 26.48], [3.85, 12.99, 26.56], [7.47, 13.27, 28.59], [4.59, 6.69, 28.61], [7.22, 10.68, 28.43], [4.87, 9.31, 28.58], [1.95, 7.82, 43.43], [5.09, 10.29, 42.88], [8.74, 9.37, 41.75], [3.19, 10.67, 41.82], [5.13, 10.22, 40.44], [2.01, 7.94, 40.16], [2.62, 11.41, 38.58], [2.47, 9.04, 38.23], [4.04, 10.55, 36.98], [2.63, 7.15, 36.98], [2.47, 9.04, 35.74], [2.62, 11.41, 35.4], [2.02, 7.92, 33.84], [5.13, 10.22, 33.49], [8.81, 9.37, 32.3], [3.21, 10.68, 32.18], [5.08, 10.25, 31.02], [2.04, 7.95, 30.64], [5.23, 12.44, 43.43], [5.88, 1.05, 42.88], [2.2, 0.14, 41.75], [3.98, 1.44, 41.82], [5.92, 0.99, 40.44], [5.29, 12.56, 40.16], [3.41, 2.18, 38.58], [5.74, 13.66, 38.23], [4.83, 1.32, 36.98], [5.91, 11.77, 36.98], [5.74, 13.65, 35.74], [3.41, 2.18, 35.36], [5.26, 12.54, 33.86], [5.91, 1.0, 33.49], [2.24, 0.1, 32.25], [3.99, 1.45, 32.07], [5.89, 0.94, 30.99], [5.16, 12.42, 30.61], [0.71, 0.9, 43.43], [3.85, 3.36, 42.88], [7.5, 2.44, 41.75], [1.94, 3.75, 41.82], [3.89, 3.29, 40.44], [0.77, 1.02, 40.16], [1.37, 4.48, 38.58], [1.23, 2.11, 38.23], [2.8, 3.63, 36.98], [1.39, 0.23, 36.98], [1.23, 2.11, 35.74], [1.37, 4.48, 35.36], [0.78, 1.05, 33.8], [3.87, 3.3, 33.4], [7.46, 2.47, 32.18], [1.95, 3.77, 32.06], [3.83, 3.39, 30.91], [0.82, 0.88, 30.66], [3.98, 5.51, 43.43], [7.12, 7.98, 42.88], [3.44, 7.06, 41.75], [5.22, 8.36, 41.82], [7.17, 7.91, 40.44], [4.05, 5.63, 40.16], [4.65, 9.1, 38.58], [4.5, 6.73, 38.23], [6.08, 8.24, 36.98], [4.67, 4.85, 36.98], [4.5, 6.73, 35.74], [4.65, 9.1, 35.39], [4.04, 5.61, 33.81], [7.18, 7.88, 33.54], [3.46, 7.1, 32.25], [5.28, 8.35, 32.23], [7.18, 7.98, 31.11], [4.26, 5.67, 30.66], [7.26, 10.13, 43.43], [3.06, 12.6, 42.88], [6.71, 11.68, 41.75], [8.49, 12.98, 41.82], [3.1, 12.53, 40.44], [7.32, 10.25, 40.16], [7.92, 13.72, 38.58], [7.78, 11.35, 38.23], [9.35, 12.86, 36.98], [7.94, 9.46, 36.98], [7.78, 11.35, 35.74], [7.92, 13.74, 35.39], [7.32, 10.26, 33.85], [3.08, 12.54, 33.53], [6.65, 11.72, 32.26], [8.47, 12.97, 32.27], [3.0, 12.59, 31.09], [7.37, 10.16, 30.71], [6.02, 3.21, 43.43], [1.82, 5.67, 42.88], [5.47, 4.75, 41.75], [7.25, 6.06, 41.82], [1.86, 5.6, 40.44], [6.08, 3.32, 40.16], [6.68, 6.79, 38.58], [6.53, 4.42, 38.23], [8.11, 5.94, 36.98], [6.7, 2.54, 36.98], [6.53, 4.42, 35.74], [6.68, 6.78, 35.39], [6.05, 3.29, 33.81], [1.86, 5.58, 33.42], [5.56, 4.69, 32.18], [7.31, 6.04, 32.12], [1.88, 5.74, 30.93], [6.01, 3.12, 30.51]], "relaxed_positions_A": [[7.25, 2.7, 7.26], [2.1, 3.82, 7.95], [6.86, 0.21, 7.92], [2.34, 6.11, 6.97], [3.66, 2.52, 9.42], [1.43, 6.84, 9.27], [6.1, 3.53, 9.45], [6.24, 6.15, 9.51], [2.49, 6.08, 11.5], [7.34, 0.01, 11.56], [2.46, 3.44, 11.57], [7.3, 2.58, 11.62], [6.1, 6.02, 13.64], [6.12, 3.46, 13.69], [3.67, 0.0, 13.69], [3.7, 2.64, 13.74], [7.37, 2.64, 15.76], [2.46, 3.46, 15.81], [0.0, 0.0, 15.81], [2.43, 6.02, 15.86], [3.65, 2.56, 17.89], [3.67, 0.0, 17.94], [6.12, 3.46, 17.94], [6.16, 6.1, 17.98], [2.49, 6.1, 20.01], [0.0, 0.0, 20.06], [2.46, 3.46, 20.06], [7.32, 2.56, 20.11], [6.1, 6.02, 22.13], [6.12, 3.46, 22.18], [3.67, 0.0, 22.18], [3.7, 2.64, 22.23], [7.44, 2.62, 24.16], [2.48, 3.49, 24.3], [2.54, 13.83, 24.36], [2.38, 6.04, 24.36], [3.72, 2.57, 26.32], [8.4, 6.99, 26.34], [6.13, 3.52, 26.24], [6.01, 6.13, 26.53], [2.11, 5.88, 28.36], [0.11, 0.01, 28.57], [2.85, 3.35, 28.75], [7.67, 2.51, 28.06], [4.82, 9.63, 7.26], [7.01, 10.75, 7.95], [4.43, 7.13, 7.92], [7.25, 13.03, 6.97], [8.57, 9.44, 9.42], [6.34, 13.76, 9.27], [3.67, 10.45, 9.45], [3.81, 13.07, 9.51], [7.4, 13.01, 11.5], [4.91, 6.94, 11.56], [7.37, 10.37, 11.57], [4.88, 9.5, 11.62], [3.68, 12.94, 13.64], [3.7, 10.39, 13.69], [8.58, 6.92, 13.69], [8.62, 9.56, 13.74], [4.95, 9.56, 15.76], [7.37, 10.39, 15.81], [4.91, 6.92, 15.81], [7.35, 12.94, 15.86], [8.56, 9.48, 17.89], [8.58, 6.92, 17.94], [3.7, 10.39, 17.94], [3.73, 13.02, 17.98], [7.4, 13.02, 20.01], [4.91, 6.92, 20.06], [7.37, 10.39, 20.06], [4.89, 9.48, 20.11], [3.68, 12.94, 22.13], [3.7, 10.39, 22.18], [8.58, 6.92, 22.18], [8.62, 9.56, 22.23], [4.93, 9.57, 24.26], [7.36, 10.37, 24.31], [4.87, 6.94, 24.3], [7.39, 12.92, 24.33], [8.53, 9.52, 26.42], [6.28, 13.88, 26.39], [3.68, 10.35, 26.46], [3.87, 12.98, 26.52], [7.48, 13.29, 28.56], [4.55, 6.69, 28.61], [7.23, 10.69, 28.41], [4.87, 9.33, 28.58], [1.96, 7.81, 43.43], [5.1, 10.28, 42.88], [8.76, 9.36, 41.75], [3.2, 10.66, 41.82], [5.15, 10.21, 40.44], [2.02, 7.93, 40.16], [2.63, 11.4, 38.58], [2.48, 9.03, 38.23], [4.06, 10.54, 36.98], [2.65, 7.14, 36.98], [2.48, 9.03, 35.74], [2.63, 11.39, 35.4], [2.01, 7.91, 33.86], [5.13, 10.21, 33.49], [8.81, 9.38, 32.32], [3.23, 10.66, 32.21], [5.1, 10.25, 31.02], [2.06, 7.95, 30.66], [5.24, 12.43, 43.43], [5.89, 1.04, 42.88], [2.21, 0.12, 41.75], [3.99, 1.43, 41.82], [5.94, 0.97, 40.44], [5.3, 12.55, 40.16], [3.42, 2.16, 38.58], [5.76, 13.64, 38.23], [4.85, 1.31, 36.98], [5.92, 11.76, 36.98], [5.75, 13.64, 35.74], [3.42, 2.17, 35.36], [5.25, 12.55, 33.85], [5.91, 0.99, 33.47], [2.23, 0.14, 32.26], [3.99, 1.46, 32.12], [5.88, 0.98, 31.0], [5.2, 12.45, 30.64], [0.72, 0.89, 43.43], [3.86, 3.35, 42.88], [7.51, 2.43, 41.75], [1.96, 3.74, 41.82], [3.9, 3.28, 40.44], [0.78, 1.0, 40.16], [1.39, 4.47, 38.58], [1.24, 2.1, 38.23], [2.81, 3.62, 36.98], [1.4, 0.22, 36.98], [1.24, 2.1, 35.74], [1.39, 4.46, 35.36], [0.77, 1.03, 33.81], [3.87, 3.3, 33.41], [7.48, 2.45, 32.18], [1.95, 3.76, 32.0], [3.87, 3.38, 30.92], [0.81, 0.84, 30.62], [4.0, 5.5, 43.43], [7.13, 7.97, 42.88], [3.45, 7.05, 41.75], [5.23, 8.35, 41.82], [7.18, 7.9, 40.44], [4.06, 5.62, 40.16], [4.66, 9.09, 38.58], [4.51, 6.72, 38.23], [6.09, 8.23, 36.98], [4.68, 4.83, 36.98], [4.51, 6.72, 35.74], [4.66, 9.09, 35.39], [4.04, 5.6, 33.81], [7.17, 7.89, 33.55], [3.46, 7.08, 32.26], [5.28, 8.34, 32.21], [7.2, 7.97, 31.13], [4.27, 5.66, 30.67], [7.27, 10.12, 43.43], [3.07, 12.58, 42.88], [6.72, 11.67, 41.75], [8.5, 12.97, 41.82], [3.11, 12.52, 40.44], [7.33, 10.24, 40.16], [7.93, 13.71, 38.58], [7.79, 11.34, 38.23], [9.36, 12.85, 36.98], [7.95, 9.45, 36.98], [7.79, 11.33, 35.74], [7.93, 13.71, 35.38], [7.31, 10.26, 33.85], [3.08, 12.54, 33.54], [6.66, 11.7, 32.26], [8.48, 12.96, 32.21], [3.06, 12.55, 31.11], [7.39, 10.14, 30.71], [6.03, 3.19, 43.43], [1.83, 5.66, 42.88], [5.48, 4.74, 41.75], [7.26, 6.04, 41.82], [1.87, 5.59, 40.44], [6.09, 3.31, 40.16], [6.69, 6.78, 38.58], [6.55, 4.41, 38.23], [8.12, 5.92, 36.98], [6.71, 2.53, 36.98], [6.54, 4.41, 35.74], [6.69, 6.76, 35.4], [6.06, 3.29, 33.81], [1.86, 5.56, 33.44], [5.55, 4.72, 32.22], [7.32, 6.04, 32.18], [1.86, 5.76, 30.97], [6.05, 3.18, 30.5]], "largest_force_eV_per_A": 0.028}, "run_times": ["structure search with the learned potential PET-MAD and D3 (196 atoms): 610 s on 16 vCPUs (AMD EPYC).", "r²SCAN+rVV10 potentials and edges of a bulk crystal in our DFT code (8 atoms): 8 s on 16 vCPUs (AMD EPYC).", "HSE06 band edges of a bulk crystal in our DFT code (8 atoms): 24 s on 16 vCPUs (Intel Xeon).", "r²SCAN+rVV10 relaxation of a slab in our DFT code, 7 runs (88 to 196 atoms): 114 to 971 s each on 16 vCPUs (AMD EPYC).", "r²SCAN+rVV10 single point of a slab in our DFT code, 3 runs (196 atoms): 238 to 357 s each on 60 vCPUs (AMD EPYC, Intel Xeon).", "r²SCAN+rVV10 single point of a slab in our DFT code, 4 runs (88 to 108 atoms): 145 to 225 s each on 16 vCPUs (AMD EPYC)."]}